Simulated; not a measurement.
{"material": "Fm-3m BaSe(100) on R-3m BaTiF₆(10-10)", "family": "junctions of semiconductors and insulators", "design": {"substrate": "BaTiF6", "film": "BaSe", "fit": 1}, "method": "One abrupt interface between two stoichiometric slabs in vacuum, at 0 K, with the film strained to the substrate. Each crystal was relaxed beforehand in r²SCAN+rVV10 in VASP. The learned potential PET-MAD ranked its faces and endings, and with D3 chose the arrangement, and but for a ferromagnet set the film's thinning and inner displacements and each slab's far face, which DFT holds as they are. r²SCAN+rVV10 in our DFT code (PAW, 480 eV, dipole correction) relaxed up to 6 Å on each side of the interface, and the same atoms of each slab alone, for up to three pairs of endings. The values are those of the pair with the highest work of separation less what its two cuts cost in the potential. Band edges are those of the unstrained bulk crystals in HSE06, plus any spin–orbit shift from r²SCAN in VASP, lined up by the atoms' potentials in each slab's middle, and followed to the interface along any field there.", "check_against_measurements": {"summary": "The valence offsets were compared with published measurements on 103 pairs, whatever face was measured, and the conduction offsets on 40, many of them derived from measured gaps. They were 0.91 and 0.93 eV off (root mean square). Half of the valence offsets were within 0.38 eV, but 19 missed by over 1 eV, and the worst by 3.9 eV. Sorted afterwards, those with a face that is said to be made neutral by a partly filled plane, or with a warning of a field, did no better than predicting no change, and those with a gap of over 6 eV were about 1.2 eV off. The work and the dipole are unchecked. About a fifth of the library was added after this comparison: most of its magnets, ordered alloys and semimetals, every crystal of over 24 atoms, and those with Pr, Nd or a noble gas.", "properties": {"valence offset": {"bar": "missed, with a mean error in a change of 0.92 eV, against a bar of 0.35 and 1.76 for predicting no change", "least_change_taken_as_resolved": "0.95 eV"}, "conduction offset": {"bar": "missed, with a mean error in a change of 0.70 eV, against a bar of 0.35 and 1.42 for predicting no change", "least_change_taken_as_resolved": "0.95 eV"}}}, "known_limit": "An outer plane is only partly filled on BaTiF₆(10-10) (which keeps F of a plane of F₃). Such a face's bare levels may be far from a real surface's, and so may the line-up where the crystals hardly bond. The comparison with measurements didn't count these among its partly filled polar planes. Our DFT code often warns that a k-mesh, which is shifted off Γ, lacks the crystal's symmetry. For 107 bulk crystals with that warning, the HSE06 gaps were within 0.1 eV of VASP's. Its effect on the slabs is untested.", "warnings": ["Nothing tests whether the two crystals would react, or whether this interface could be grown. Other faces, endings or oxygen contents can give very different values."], "substrate": {"formula": "BaTiF6", "space_group": "R-3m", "lattice_lengths_A": [7.346, 7.346, 7.177], "face": "(10-10)", "cells_in_the_ending": 1, "outer_planes_before_relaxing": "F, F₂ at 0.7 Å, BaTi at 1.5 Å, F₃ at 2.2 Å", "hse06_gap_eV": 6.64, "spin_orbit_coupling_included": true, "bare_ionisation_energy_eV": 10.59, "bare_electron_affinity_eV": 3.95}, "film": {"formula": "BaSe", "space_group": "Fm-3m", "lattice_lengths_A": [6.609, 6.609, 6.609], "face": "(100)", "cells_in_the_ending": 1, "outer_planes_before_relaxing": "BaSe, BaSe at 3.3 Å", "hse06_gap_eV": 2.67, "spin_orbit_coupling_included": true, "bare_ionisation_energy_eV": 4.67, "bare_electron_affinity_eV": 2.0}, "fit": "5 cells of BaSe(100) on 2 of BaTiF₆(10-10), with [031] along [1-213], in 105.4 Å² and 204 atoms; the film is strained by −0.6% and −2.9% in the plane and +0.8% along its normal", "values": {"valence_offset_eV": 5.76, "conduction_offset_eV": 1.79, "work_of_separation_J_per_m2": 0.26, "shortest_distance_across_A": 2.74, "interface_dipole_eV": -0.16, "alignment": "staggered (type II), with the lower conduction edge in BaTiF₆ and the higher valence edge in BaSe"}, "standard_errors": {}, "definitions": {"valence_offset_eV": "The film's valence edge less the substrate's.", "conduction_offset_eV": "The film's conduction edge less the substrate's.", "work_of_separation_J_per_m2": "The energy to part the interface into two relaxed slabs, with the film still strained.", "shortest_distance_across_A": "The shortest distance between an atom of the substrate and one of the film.", "interface_dipole_eV": "How far joining raises the film's levels against the substrate's, from where a common vacuum level puts them."}, "search": ["the learned potential PET-MAD, with D3's dispersion, relaxed 32 placings, and has a work of separation of 0.50 J/m² for this one", "BaTiF₆ ends, before relaxing and in one cell of its face, in F, F₂ at 0.7 Å, BaTi at 1.5 Å, F₃ at 2.2 Å", "BaSe ends, before relaxing and in one cell of its face, in BaSe, BaSe at 3.3 Å"], "other_endings": [], "bonding": "shortest distance across 2.74 Å (Ba–F, the film's atom first); contacts within 1.17 times their covalent radii and 0.7 Å of both atoms' shortest: Ba–F 3.8 per nm² at 2.74–2.96 Å, Se–Ba 0.9 per nm² at 3.61 Å", "structure": {"cell_A": [[7.177, 7.346, 0.0], [-7.177, 7.346, 0.0], [0.0, 0.0, 53.76]], "symbols": "F F F Ba Ti F F F F F F Ba Ti F F F F F F Ba Ti F F F F F F Ba Ti F F F F F F Ba Ti F F F F F F Ba Ti F F F F F F Ba Ti F F F F F F Ba Ti F F F F F F Ba Ti F F F F F F Ba Ti F F F F F F Ba Ti F F F F F F Ba Ti F F F F F F Ba Ti F F F F F F Ba Ti F F F F F F Ba Ti F F F F F F Ba Ti F F F F F F Ba Ti F F F F F F Ba Ti F F F Ba Se Ba Se Ba Se Ba Se Ba Se Ba Se Ba Se Ba Se Ba Se Ba Se Ba Se Ba Se Ba Se Ba Se Ba Se Ba Se Ba Se Ba Se Ba Se Ba Se Ba Se Ba Se Ba Se Ba Se Ba Se Ba Se Ba Se Ba Se Ba Se Ba Se", "substrate_atoms": 144, "positions_from_the_learned_potential_A": [[4.72, 7.35, 7.43], [-0.01, 8.6, 8.08], [0.01, 13.46, 8.09], [2.39, 7.35, 9.04], [6.0, 7.35, 8.75], [-0.04, 3.68, 9.6], [4.88, 6.01, 9.57], [-2.3, 8.68, 9.57], [2.31, 4.94, 10.13], [2.31, 2.41, 10.12], [7.06, 7.35, 10.35], [-2.38, 11.02, 11.01], [1.18, 3.68, 10.95], [2.44, 7.35, 11.67], [0.13, 2.38, 11.79], [0.13, 4.97, 11.79], [-2.48, 8.63, 12.4], [4.7, 6.06, 12.4], [2.38, 3.68, 12.4], [-0.02, 7.35, 13.09], [3.59, 7.35, 13.17], [-2.33, 11.02, 13.78], [2.46, 6.05, 13.9], [-4.72, 8.64, 13.9], [-0.07, 12.31, 14.53], [-0.07, 9.73, 14.53], [4.72, 7.35, 14.65], [2.39, 3.67, 15.27], [-1.2, 11.02, 15.27], [0.07, 7.35, 15.9], [-2.33, 9.73, 16.02], [4.85, 4.97, 16.02], [-4.85, 8.64, 16.65], [2.33, 6.05, 16.65], [-0.07, 11.02, 16.77], [4.78, 7.35, 17.39], [1.2, 7.35, 17.39], [2.46, 3.67, 18.02], [0.07, 6.05, 18.14], [0.07, 1.29, 18.14], [4.72, 4.97, 18.77], [-2.46, 9.73, 18.77], [2.33, 7.35, 18.89], [-0.0, 3.67, 19.51], [-3.59, 11.02, 19.51], [4.85, 7.35, 20.14], [-4.72, 9.73, 20.26], [2.46, 4.97, 20.26], [-0.07, 8.64, 20.89], [-0.07, 13.4, 20.89], [-2.46, 11.02, 21.01], [2.4, 7.33, 21.56], [5.98, 7.35, 21.6], [0.02, 3.63, 22.5], [4.88, 6.08, 22.45], [-2.29, 8.63, 22.43], [2.27, 4.91, 23.03], [-4.9, 9.66, 23.09], [7.14, 7.36, 23.12], [-2.4, 11.02, 23.69], [1.26, 3.63, 23.91], [2.51, 7.15, 24.46], [0.15, 2.38, 24.81], [0.13, 4.91, 24.77], [-2.4, 8.61, 25.33], [4.79, 6.06, 25.43], [2.52, 3.68, 25.25], [-0.02, 14.64, 25.74], [-3.54, 7.3, 26.08], [2.65, 6.11, 26.93], [-4.44, 8.64, 27.04], [-2.17, 7.05, 27.4], [-2.46, 7.35, 7.43], [-0.01, 1.25, 8.08], [0.01, 6.11, 8.09], [-4.79, 7.35, 9.04], [-1.17, 7.35, 8.75], [-0.04, 11.03, 9.6], [-2.29, 6.01, 9.57], [4.88, 8.68, 9.57], [2.31, 12.29, 10.13], [2.31, 9.75, 10.12], [-0.12, 7.35, 10.35], [-2.38, 3.68, 11.01], [1.18, 11.02, 10.95], [-4.73, 7.35, 11.67], [0.13, 9.72, 11.79], [0.13, 12.32, 11.79], [4.7, 8.63, 12.4], [-2.48, 6.06, 12.4], [2.38, 11.02, 12.4], [7.16, 7.35, 13.09], [-3.59, 7.35, 13.17], [-2.33, 3.67, 13.78], [-4.72, 6.05, 13.9], [2.46, 8.64, 13.9], [-0.07, 4.97, 14.53], [-0.07, 2.38, 14.53], [-2.46, 7.35, 14.65], [2.39, 11.02, 15.27], [-1.2, 3.67, 15.27], [-7.11, 7.35, 15.9], [4.85, 9.73, 16.02], [-2.33, 4.97, 16.02], [2.33, 8.64, 16.65], [-4.85, 6.05, 16.65], [-0.07, 3.67, 16.77], [-2.39, 7.35, 17.39], [-5.98, 7.35, 17.39], [2.46, 11.02, 18.02], [0.07, 13.4, 18.14], [0.07, 8.64, 18.14], [-2.46, 4.97, 18.77], [4.72, 9.73, 18.77], [-4.85, 7.35, 18.89], [-0.0, 11.02, 19.51], [3.59, 11.02, 19.51], [-2.33, 7.35, 20.14], [2.46, 9.73, 20.26], [-4.72, 4.97, 20.26], [-0.07, 1.29, 20.89], [-0.07, 6.05, 20.89], [-2.46, 3.67, 21.01], [-4.79, 7.35, 21.57], [-1.19, 7.35, 21.59], [0.02, 11.02, 22.44], [-2.3, 6.07, 22.41], [4.86, 8.63, 22.37], [2.25, 12.34, 23.04], [2.26, 9.69, 23.09], [-0.02, 7.34, 23.1], [-2.41, 3.68, 23.66], [1.24, 11.03, 23.87], [-4.7, 7.42, 24.64], [0.09, 9.77, 24.73], [0.08, 12.29, 24.72], [4.64, 8.67, 25.06], [-2.57, 5.95, 25.2], [2.46, 11.08, 25.23], [0.03, 7.35, 25.65], [3.56, 7.43, 25.97], [-4.81, 6.22, 26.92], [2.28, 8.62, 26.53], [4.74, 7.83, 27.39], [2.06, 7.83, 46.31], [0.62, 10.77, 46.33], [0.62, 10.77, 43.06], [2.06, 7.83, 43.06], [2.05, 7.82, 39.72], [0.61, 10.76, 39.72], [0.61, 10.76, 36.39], [2.05, 7.82, 36.39], [2.06, 7.81, 33.03], [0.62, 10.76, 33.11], [0.66, 10.76, 29.73], [1.96, 7.81, 29.86], [-0.81, 13.7, 46.31], [4.93, 9.3, 46.33], [4.92, 9.3, 43.06], [-0.82, 13.71, 43.06], [-0.82, 13.7, 39.72], [4.92, 9.29, 39.72], [4.92, 9.29, 36.39], [-0.82, 13.7, 36.39], [-0.81, 13.69, 32.95], [4.94, 9.28, 33.1], [4.91, 9.26, 29.71], [-0.72, 13.69, 29.7], [0.62, 3.42, 46.31], [-0.81, 6.36, 46.33], [-0.82, 6.36, 43.06], [0.62, 3.42, 43.06], [0.61, 3.42, 39.72], [-0.82, 6.35, 39.72], [-0.82, 6.35, 36.39], [0.61, 3.42, 36.39], [0.64, 3.42, 32.98], [-0.83, 6.36, 33.15], [-0.92, 6.37, 29.85], [0.59, 3.43, 29.76], [-2.25, 9.3, 46.31], [3.49, 4.89, 46.33], [3.49, 4.89, 43.06], [-2.25, 9.3, 43.06], [-2.26, 9.29, 39.72], [3.49, 4.89, 39.72], [3.49, 4.89, 36.39], [-2.26, 9.29, 36.39], [-2.27, 9.33, 33.05], [3.49, 4.91, 33.09], [3.43, 4.93, 29.35], [-2.21, 9.42, 29.9], [-3.69, 4.89, 46.31], [-5.12, 7.83, 46.33], [-5.12, 7.83, 43.06], [-3.69, 4.89, 43.06], [-3.69, 4.89, 39.72], [-5.13, 7.82, 39.72], [-5.13, 7.82, 36.39], [-3.69, 4.89, 36.39], [-3.69, 4.88, 33.08], [-5.12, 7.83, 33.1], [-5.0, 7.83, 29.62], [-3.68, 4.82, 29.95]], "relaxed_positions_A": [[4.72, 7.35, 7.43], [-0.01, 8.6, 8.08], [0.01, 13.46, 8.09], [2.39, 7.35, 9.04], [6.0, 7.35, 8.75], [-0.04, 3.68, 9.6], [4.88, 6.01, 9.57], [-2.3, 8.68, 9.57], [2.31, 4.94, 10.13], [2.31, 2.41, 10.12], [7.06, 7.35, 10.35], [-2.38, 11.02, 11.01], [1.18, 3.68, 10.95], [2.44, 7.35, 11.67], [0.13, 2.38, 11.79], [0.13, 4.97, 11.79], [-2.48, 8.63, 12.4], [4.7, 6.06, 12.4], [2.38, 3.68, 12.4], [-0.02, 7.35, 13.09], [3.59, 7.35, 13.17], [-2.33, 11.02, 13.78], [2.46, 6.05, 13.9], [-4.72, 8.64, 13.9], [-0.07, 12.31, 14.53], [-0.07, 9.73, 14.53], [4.72, 7.35, 14.65], [2.39, 3.67, 15.27], [-1.2, 11.02, 15.27], [0.07, 7.35, 15.9], [-2.33, 9.73, 16.02], [4.85, 4.97, 16.02], [-4.85, 8.64, 16.65], [2.33, 6.05, 16.65], [-0.07, 11.02, 16.77], [4.78, 7.35, 17.39], [1.2, 7.35, 17.39], [2.46, 3.67, 18.02], [0.07, 6.05, 18.14], [0.07, 1.29, 18.14], [4.72, 4.97, 18.77], [-2.46, 9.73, 18.77], [2.33, 7.35, 18.89], [0.0, 3.67, 19.51], [-3.59, 11.02, 19.51], [4.85, 7.35, 20.14], [-4.72, 9.73, 20.26], [2.46, 4.97, 20.26], [-0.07, 8.64, 20.89], [-0.07, 13.4, 20.89], [-2.46, 11.02, 21.01], [2.4, 7.33, 21.64], [5.98, 7.35, 21.63], [0.03, 3.63, 22.43], [4.86, 6.07, 22.42], [-2.31, 8.64, 22.4], [2.29, 4.9, 22.98], [-4.89, 9.68, 23.06], [7.09, 7.37, 23.14], [-2.38, 11.03, 23.76], [1.25, 3.64, 23.89], [2.49, 7.15, 24.36], [0.14, 2.39, 24.74], [0.13, 4.95, 24.68], [-2.44, 8.61, 25.26], [4.8, 6.07, 25.36], [2.5, 3.69, 25.22], [-0.02, 14.67, 25.96], [-3.57, 7.25, 26.0], [2.63, 6.13, 26.81], [-4.57, 8.54, 26.9], [-2.23, 7.04, 27.31], [-2.46, 7.35, 7.43], [-0.01, 1.25, 8.08], [0.01, 6.11, 8.09], [-4.79, 7.35, 9.04], [-1.17, 7.35, 8.75], [-0.04, 11.03, 9.6], [-2.29, 6.01, 9.57], [4.88, 8.68, 9.57], [2.31, 12.29, 10.13], [2.31, 9.75, 10.12], [-0.12, 7.35, 10.35], [-2.38, 3.68, 11.01], [1.18, 11.02, 10.95], [-4.73, 7.35, 11.67], [0.13, 9.72, 11.79], [0.13, 12.32, 11.79], [4.7, 8.63, 12.4], [-2.48, 6.06, 12.4], [2.38, 11.02, 12.4], [7.16, 7.35, 13.09], [-3.59, 7.35, 13.17], [-2.33, 3.67, 13.78], [-4.72, 6.05, 13.9], [2.46, 8.64, 13.9], [-0.07, 4.97, 14.53], [-0.07, 2.38, 14.53], [-2.46, 7.35, 14.65], [2.39, 11.02, 15.27], [-1.2, 3.67, 15.27], [-7.11, 7.35, 15.9], [4.85, 9.73, 16.02], [-2.33, 4.97, 16.02], [2.33, 8.64, 16.65], [-4.85, 6.05, 16.65], [-0.07, 3.67, 16.77], [-2.39, 7.35, 17.39], [-5.98, 7.35, 17.39], [2.46, 11.02, 18.02], [0.07, 13.4, 18.14], [0.07, 8.64, 18.14], [-2.46, 4.97, 18.77], [4.72, 9.73, 18.77], [-4.85, 7.35, 18.89], [0.0, 11.02, 19.51], [3.59, 11.02, 19.51], [-2.33, 7.35, 20.14], [2.46, 9.73, 20.26], [-4.72, 4.97, 20.26], [-0.07, 1.29, 20.89], [-0.07, 6.05, 20.89], [-2.46, 3.67, 21.01], [-4.79, 7.35, 21.68], [-1.2, 7.35, 21.62], [0.02, 11.03, 22.41], [-2.32, 6.06, 22.37], [4.83, 8.65, 22.31], [2.27, 12.32, 22.99], [2.24, 9.69, 23.07], [-0.06, 7.35, 23.12], [-2.39, 3.67, 23.7], [1.23, 11.04, 23.87], [-4.72, 7.37, 24.51], [0.07, 9.79, 24.69], [0.11, 12.33, 24.69], [4.65, 8.66, 24.94], [-2.54, 5.95, 25.09], [2.47, 11.09, 25.2], [0.01, 7.36, 25.75], [3.55, 7.44, 25.89], [-4.8, 6.1, 26.75], [2.27, 8.66, 26.38], [4.7, 7.91, 27.28], [2.06, 7.83, 46.17], [0.63, 10.77, 46.19], [0.62, 10.77, 42.91], [2.06, 7.83, 42.91], [2.05, 7.83, 39.58], [0.62, 10.77, 39.58], [0.62, 10.77, 36.25], [2.05, 7.83, 36.25], [2.05, 7.82, 32.94], [0.62, 10.77, 32.94], [0.67, 10.77, 29.67], [1.93, 7.8, 29.69], [-0.81, 13.71, 46.17], [4.93, 9.3, 46.19], [4.93, 9.3, 42.91], [-0.81, 13.71, 42.91], [-0.82, 13.7, 39.58], [4.92, 9.3, 39.58], [4.92, 9.3, 36.25], [-0.82, 13.7, 36.25], [-0.81, 13.7, 32.86], [4.94, 9.27, 32.93], [4.87, 9.26, 29.65], [-0.68, 13.7, 29.37], [0.62, 3.42, 46.17], [-0.81, 6.36, 46.19], [-0.81, 6.36, 42.91], [0.62, 3.43, 42.91], [0.62, 3.42, 39.58], [-0.82, 6.36, 39.58], [-0.82, 6.36, 36.25], [0.62, 3.42, 36.25], [0.63, 3.42, 32.87], [-0.83, 6.36, 32.98], [-0.91, 6.34, 29.78], [0.57, 3.39, 29.51], [-2.25, 9.3, 46.17], [3.5, 4.89, 46.19], [3.49, 4.89, 42.91], [-2.25, 9.3, 42.91], [-2.25, 9.3, 39.58], [3.49, 4.89, 39.58], [3.49, 4.89, 36.25], [-2.25, 9.3, 36.25], [-2.26, 9.33, 32.93], [3.49, 4.91, 32.83], [3.43, 4.92, 29.39], [-2.19, 9.41, 29.69], [-3.68, 4.89, 46.17], [-5.12, 7.83, 46.19], [-5.12, 7.83, 42.91], [-3.68, 4.89, 42.91], [-3.69, 4.89, 39.58], [-5.12, 7.83, 39.58], [-5.12, 7.83, 36.25], [-3.69, 4.89, 36.25], [-3.69, 4.87, 32.99], [-5.12, 7.83, 32.91], [-4.99, 7.84, 29.62], [-3.68, 4.83, 29.79]], "largest_force_eV_per_A": 0.032}, "run_times": ["structure search with the learned potential PET-MAD and D3 (204 atoms): 399 s on 16 vCPUs (AMD EPYC).", "r²SCAN+rVV10 potentials and edges of a bulk crystal in our DFT code, 2 runs (2 to 8 atoms): 5 to 7 s each on 16 vCPUs (AMD EPYC, Intel Xeon).", "HSE06 band edges of a bulk crystal in our DFT code, 2 runs (2 to 8 atoms): 6 to 7 s each on 16 vCPUs (AMD EPYC).", "r²SCAN+rVV10 relaxation of a slab in our DFT code, 3 runs (60 to 204 atoms): 26 to 856 s each on 16 vCPUs (AMD EPYC).", "r²SCAN+rVV10 single point of a slab in our DFT code, 3 runs (60 to 204 atoms): 16 to 375 s each on 16 vCPUs (AMD EPYC)."]}